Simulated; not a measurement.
{"property": "nucleation of a metal on a surface: a small cluster, flat against heaped", "metal": "Bi", "atoms": 3, "substrate": "Si(111), with one CH₃ on each top Si atom", "series": ["Bi clusters on Si(111), with one CH₃ on each top Si atom, by the number of atoms", "Clusters of 3 atoms on Si(111), with one CH₃ on each top Si atom, by the metal", "Clusters of 3 Bi atoms, by the substrate"], "slab": "The slab was cut from the bulk crystal, with 3 bilayers and an H-capped back. The lowest bilayer and its H are held. Its cell has 99 atoms. A cluster on top may be only metastable, and bindings can't be compared between metals here.", "method": "Plane-wave PAW DFT, with a dipole correction, a 2×2 k-mesh and 0.03 eV of Gaussian smearing, from which the energies are extrapolated to none. r²SCAN+rVV10 (cutoff 510 eV) chose the structures. PBEsol (510 eV) and rev-vdW-DF2 (510 eV) relaxed those again wherever they give a value, with no wider search. All are on r²SCAN+rVV10's lattice. In the DFT code each final energy had a search for lower electronic states with collinear spins, which doesn't try every magnetic order. There is no spin–orbit, zero-point or thermal term, and no vibrations were calculated. The free atom is in each method's lowest state, which needn't be the real atom's.", "search": "The learned potentials PET-MAD-S v1.6.0 and PET-OMat-S v1.0.0 (with D3) and a third one relaxed 370 random, grown and altered starts, and any that split or came within 4.3 Å of its periodic image was dropped. r²SCAN+rVV10 at 450 eV on a 1×1 k-mesh shifted off Γ began to relax 18 of their low structures, and went on with 8, of which 4 had the full settings. A potential also chose some of the relaxations' steps, but every structure here ends on DFT's own forces (at most 0.06 eV/Å, or 0.08 in the other relaxed methods).", "definitions": "A cluster is heaped if an atom sits on top of others, or stands over 1.2 Å above one and clearly further from the slab, so an upright one counts. Any other is called flat, and can be tilted, puckered or even three-dimensional. Either may be a saddle. One under which a bond of the slab has parted counts apart, as reacted. Reactions, alloying and defects weren't searched for. But for their difference, the energies are of the lower of flat and heaped, and a positive binding is a gain.", "known_errors": "This method missed our own marks against measurements. In r²SCAN+rVV10, dimers' binding on metals had a median error of 47% (0.09 eV; always guessing the measured median gives 34%), too strong in 6 of 14, with the right sign in 10 of 11 changes over 0.1 eV. Lone atoms' binding, nearly all on metals, had a median error of 26% (0.53 eV; always guessing the measured median gives 15%), too strong in 21 of 26, with the right sign in 48 of 62 changes over 0.1 eV. Whether the flat cluster of six is the lower gave the observed wetting in 50 of 59 pairs, and wrongly said 'wets' in 9 and 'does not wet' in 0, while guessing that metals alone are wetted gets 50. No nitride, silica or passivated face was among these. A search of twice the effort from another seed, on 25 random pairs of this sort, ended over 0.1 eV lower for 8 of 129 structures and as much higher for 1 (by at most 1.2 eV, or 11% of that one's binding against free atoms). It found 6 forms that the first hadn't, and missed 3. With a denser mesh (and a metal one layer thicker) or a wider sheet, the binding per atom of 12 clusters of four against free atoms moved by at most 0.09 eV (2%). Heaped less flat moved by at most 0.11 eV (10% of its mean size), but for one case whose new search missed the lowest heap, by 2.0 eV.", "energies_eV": {"heaped less flat, for the whole cluster (positive if flat is lower)": {"r²SCAN+rVV10": 0.08, "PBEsol": 0.03, "rev-vdW-DF2": 0.08}, "binding per atom, against lone adatoms": {"r²SCAN+rVV10": 1.44, "PBEsol": 1.83, "rev-vdW-DF2": 1.7}, "binding of the last atom, against a lone adatom": {"r²SCAN+rVV10": 2.14, "PBEsol": 2.46, "rev-vdW-DF2": 2.22}, "binding per atom, against free atoms": {"r²SCAN+rVV10": 1.6, "PBEsol": 1.89, "rev-vdW-DF2": 1.86}}, "agreement_on_the_sign": {"heaped less flat, for the whole cluster (positive if flat is lower)": "too close to tell, as a value is within 0.05 eV of zero", "binding per atom, against lone adatoms": "all 3 methods agree"}, "structures_in_r²SCAN+rVV10": {"surface_cell_ang": [[11.53, 0.0], [-5.77, 9.99]], "flat": {"shape": "planar", "raised_atoms": 0, "distances_between_neighbours_ang": [2.86, 2.86, 3.02], "each_atom's_nearest_in_the_slab_ang": ["H 3.38", "H 3.31", "H 3.31"], "heights_over_the_clean_slab's_highest_atom_but_H_ang": [3.6, 3.59, 3.63], "largest_move_of_a_slab_atom_but_H_ang": 0.02, "bader_charge_e": 0.05, "atoms'_Hirshfeld_moments_muB": [-0.4, 0.7, 0.7], "moment_of_the_cell_muB": 1.0, "highest_filled_and_lowest_empty_level_on_the_mesh_from_the_vacuum_eV": [-4.09, -3.47], "binding_within_the_cluster_lifted_off_and_frozen_eV": 4.39, "binding_of_that_frozen_cluster_to_the_slab_eV": 0.42, "distance_to_its_periodic_image_ang": 8.6, "atoms_from_its_middle_ang": ["Bi -0.34 -1.59 -0.01", "Bi 1.64 0.48 -0.01", "Bi -1.31 1.11 0.02"], "nearest_slab_atoms_ang": ["H -0.74 1.17 -3.24", "H 0.88 0.49 -3.24", "H -1.24 -1.09 -3.23", "H -1.03 -2.84 -3.23", "H 3.09 1.16 -3.22", "H 1.17 -2.15 -3.23", "H -2.95 0.49 -3.21", "H 2.58 -1.09 -3.21", "H 0.67 2.24 -3.23"]}, "heaped": {"shape": "planar", "raised_atoms": 1, "distances_between_neighbours_ang": [2.86, 2.87, 3.02], "each_atom's_nearest_in_the_slab_ang": ["H 5.47", "H 3.37", "H 3.27"], "heights_over_the_clean_slab's_highest_atom_but_H_ang": [5.85, 3.45, 3.55], "largest_move_of_a_slab_atom_but_H_ang": 0.01, "bader_charge_e": 0.04, "atoms'_Hirshfeld_moments_muB": [-0.4, 0.7, 0.7], "moment_of_the_cell_muB": 1.0, "highest_filled_and_lowest_empty_level_on_the_mesh_from_the_vacuum_eV": [-3.91, -3.36], "binding_within_the_cluster_lifted_off_and_frozen_eV": 4.39, "binding_of_that_frozen_cluster_to_the_slab_eV": 0.33, "distance_to_its_periodic_image_ang": 8.7, "atoms_from_its_middle_ang": ["Bi -0.31 0.28 1.57", "Bi -0.99 -1.12 -0.83", "Bi 1.30 0.84 -0.74"], "nearest_slab_atoms_ang": ["H 1.96 1.14 -3.92", "H -2.38 -1.12 -3.91", "H 0.05 -2.21 -3.91", "H -0.24 0.45 -3.90", "H -2.16 -2.87 -3.90", "H 1.45 -1.13 -3.89"]}}, "lone_adatom": {"binding_against_the_free_atom_eV": {"r²SCAN+rVV10": 0.16, "PBEsol": 0.05, "rev-vdW-DF2": 0.16}, "in_r²SCAN+rVV10": {"each_atom's_nearest_in_the_slab_ang": ["H 3.44"], "heights_over_the_clean_slab's_highest_atom_but_H_ang": [3.46], "largest_move_of_a_slab_atom_but_H_ang": 0.01, "bader_charge_e": 0.03, "atoms'_Hirshfeld_moments_muB": [2.8], "moment_of_the_cell_muB": 3.0, "highest_filled_and_lowest_empty_level_on_the_mesh_from_the_vacuum_eV": [-4.03, -2.8]}}, "free_atom's_unpaired_electrons": {"r²SCAN+rVV10": 3.0, "PBEsol": 3.0, "rev-vdW-DF2": 3.0, "HSE06+D3(BJ)": 3.0}, "clean_slab_in_r²SCAN+rVV10": {"band_edges_from_the_vacuum_on_a_3x3_mesh_through_Gamma_eV": [-3.96, -2.72]}, "other_runs": "Those of the lone adatom, the clean slab and the other references are in this pair's record of two atoms, and each smaller cluster's in its own.", "run_times": ["relaxations with a learned potential, and not DFT, 4 runs (102 atoms): 1 to 12 s each on one shared H100.", "search for a cluster's structures on the learned potential PET-MAD-S v1.6.0 (102 atoms): 744 s on 8 vCPUs (AMD EPYC).", "search for a cluster's structures on the learned potential PET-OMat-S v1.0.0 (102 atoms): 1,193 s on 8 vCPUs (AMD EPYC).", "r²SCAN+rVV10 points of a first look at a cluster, in the DFT code, 6 runs (102 atoms): 69 to 155 s each on 8 vCPUs (AMD EPYC, Intel Xeon).", "r²SCAN+rVV10 points of a first look at a cluster (first steps chosen on PET-OMat-S v1.0.0, corrected to them), in the DFT code, 10 runs (102 atoms): 80 to 324 s each on 8 vCPUs (AMD EPYC, AMD EPYC 9755, Intel Xeon).", "r²SCAN+rVV10 points of a first look at a cluster (first steps chosen on PET-MAD-S v1.6.0, corrected to them), in the DFT code, 2 runs (102 atoms): 133 to 250 s each on 8 vCPUs (AMD EPYC 9755, Intel Xeon).", "r²SCAN+rVV10 points that relax a cluster (first steps chosen on PET-OMat-S v1.0.0, corrected to them), in the DFT code, 4 runs (102 atoms): 46 to 441 s each on 8 vCPUs (Intel Xeon).", "r²SCAN+rVV10 points that relax a cluster, in the DFT code, 3 runs (102 atoms): 53 to 104 s each on 8 vCPUs (Intel Xeon).", "r²SCAN+rVV10 points that relax a cluster, with the search for lower states, in the DFT code, 2 runs (102 atoms): 243 to 909 s each on 16 vCPUs (AMD EPYC, Intel Xeon).", "r²SCAN+rVV10 points that relax a cluster, with the search for lower states (first steps chosen on PET-OMat-S v1.0.0, corrected to them), in the DFT code, 2 runs (102 atoms): 740 to 827 s each on 16 vCPUs (Intel Xeon).", "PBEsol points that relax a cluster, with the search for lower states, in the DFT code, 2 runs (102 atoms): 148 to 183 s each on 16 vCPUs (AMD EPYC, Intel Xeon).", "rev-vdW-DF2 points that relax a cluster, with the search for lower states, in the DFT code, 2 runs (102 atoms): 159 to 205 s each on 16 vCPUs (Intel Xeon).", "r²SCAN+rVV10 single points of a cluster lifted off its slab, with the search for lower states, in the DFT code, 2 runs (3 atoms): 105 to 128 s each on 8 vCPUs (AMD EPYC 9755)."]}